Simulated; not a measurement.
{"property": "migration barrier, by several methods", "host": "GaSb", "host_structure": "zinc-blende", "defect": "interstitial Ca", "charge": 2, "unpaired_electrons": 0, "definition": "The highest point of the lowest path that was found on which the guest can travel without end in at least one direction, counted from the defect's lowest form (a form is a relaxed local minimum), at a fixed charge and spin. As for diffusion in equilibrium, the path needn't pass through that form, though a guest that starts there has to get out of it first. The guest may take a host atom's site while that atom stays beside it (within 3.3 Å for the lowest form, unless the path has a lower one, and about 4.7 Å on the way, or 0.3 Å more in the larger cell). It leaves out the energy to form the defect, and any trapping at others. That path is r²SCAN's, for travel in all three dimensions. Only this charge was tried. It needn't be the stable one at a given Fermi level.", "in_every_method": "The structures are r²SCAN's, in fixed supercells on the host's r²SCAN lattice, and the other methods' values are at those. A method shares the doubts of those that it builds on. There is no zero-point, thermal or spin–orbit term, and the two functionals have no added dispersion term. The values are for supercells with no spin polarisation, and a state with opposite moments on two parts of the defect can be lower. A charged cell has a uniform background, and no correction, which would nearly cancel in a barrier.", "check_against_measurements": "The measured barriers were of guests and vacancies, mostly in silicon, all under 2.1 eV, and none of a halogen. RPA+ and CCSD(T) came no nearer than r²SCAN. The search can miss a lower form or path, which no later method would mend, and a measured barrier can include trapping or be along a harder direction.", "methods": [{"method": "r²SCAN", "program": "dft", "how": "Plane-wave PAW DFT, on the host's r²SCAN lattice, with the supercell fixed and all atoms free. Forms were relaxed from many starts and joined by climbing-image elastic bands, in r²SCAN at 420 eV, in 64 sites with 2×2×2 k-points. The search then went on from its low forms and hops in 128 sites with one mean-value k-point. In all it took 43 relaxations and 10 bands in r²SCAN. r²SCAN's barrier is from single points on the deciding structures, at 520 eV with 2×2×2 k-points. Those runs were made earlier, and aren't among the times below.", "known_error": "It missed 20 measured barriers in covalent semiconductors by 0.11 eV on average (at worst 0.75 too low).", "barrier_eV": 1.49}, {"method": "HSE06", "program": "dft", "how": "r²SCAN's value, plus the change from r²SCAN to HSE06 in self-consistent single points, in 64 sites at 520 eV with 2×2×2 k-points.", "known_error": "It missed 20 measured barriers in covalent semiconductors by 0.14 eV on average (at worst 0.76 too low).", "barrier_eV": 1.5}, {"method": "RPA+ on r²SCAN's orbitals", "program": "dft", "how": "r²SCAN's value, plus the change from r²SCAN to exact exchange with random-phase correlation and a local short-range correction, evaluated once on r²SCAN's orbitals. That is for the whole cell of 64 sites at 500 eV, without the cores' correlation, at the one k-point (½, ½, 0).", "known_error": "It missed 19 measured barriers in covalent semiconductors by 0.11 eV on average (at worst 0.78 too low). Another k-point moved its change by up to 0.24 eV in a test with a small gap, and by 0.03 or less in four others.", "barrier_eV": 1.49, "each_run_with_its_scf": ["42.8 minutes on 32 vCPUs, with 29 GiB", "41.1 minutes on 32 vCPUs, with 29 GiB"]}, {"method": "RPA+ on HSE06's orbitals", "program": "dft", "how": "HSE06's value, plus the change from HSE06 to exact exchange with random-phase correlation and a local short-range correction, evaluated once on HSE06's orbitals. That is for the whole cell of 64 sites at 500 eV, without the cores' correlation, at the one k-point (½, ½, 0).", "known_error": "It missed 20 measured barriers in covalent semiconductors by 0.11 eV on average (at worst 0.77 too low). Other k-points moved its change by up to 0.05 eV in five hops in Si and Ge.", "barrier_eV": 1.49, "each_run_with_its_scf": ["49.6 minutes on 32 vCPUs, with 38 GiB", "54.3 minutes on 32 vCPUs, with 38 GiB"]}, {"method": "CCSD(T) embedded in RPA+", "program": "dft", "how": "The value in RPA+ on HSE06's orbitals, plus the change when coupled cluster with singles, doubles and perturbative triples replaces it for a region around the defect, in the same cell and at the same k-point. It keeps about 8 to 11 virtual natural orbitals for each occupied one, with an MP2 correction for more. The rest of the crystal stays in RPA+.", "known_error": "It missed 20 measured barriers in covalent semiconductors by 0.11 eV on average (at worst 0.73 too low). A larger region or more virtual orbitals moved it by up to 0.03 eV in five simple closed-shell hops.", "why_null": "It wasn't run, since a region of whole shells, with all the nearest neighbours of the atoms that change, would have over about 48 occupied orbitals, the limit that was set for these machines' memory.", "barrier_eV": null}], "structures": {"about": "r²SCAN's places in the smaller cell, in Å, of the atoms near the change, at the minimum and then at the saddle, where like atoms are paired by nearness. The saddle needn't lie beside the minimum, so the arrows needn't show a single hop, and an atom's periodic image may be nearer to the guest than the place that is shown.", "unit_cell_ang": [[6.132, 0.0, 0.0], [0.0, 6.132, 0.0], [0.0, 0.0, 6.132]], "supercell_ang": [[0.0, 0.0, 12.265], [12.265, 0.0, 0.0], [0.0, 12.265, 0.0]], "atoms": ["Ca 0.00 0.00 0.00 → -0.83 -0.83 0.83", "Sb 0.00 -3.13 0.00 → 0.13 -3.31 -0.13", "Sb 0.00 0.00 3.13 → 0.13 0.13 3.31", "Sb -3.13 0.00 0.00 → -3.31 0.13 -0.13", "Ga -1.66 1.65 1.65 → -1.65 1.76 1.65", "Ga -1.65 -1.66 -1.65 → -1.65 -1.65 -1.76", "Ga 1.65 -1.65 1.66 → 1.76 -1.65 1.65", "Ga 1.65 1.65 -1.66 → 1.50 1.50 -1.50", "Sb 3.13 0.00 0.00 → 3.07 -0.02 0.02", "Sb 0.00 3.13 0.00 → -0.02 3.08 0.02", "Sb 0.00 0.00 -3.13 → -0.02 -0.02 -3.08"]}, "run_times": ["r²SCAN single point, in the DFT code, 2 runs (65 atoms): 36 s each on 16 vCPUs (AMD EPYC).", "HSE06 single point, in the DFT code, 2 runs (65 atoms): 242 to 284 s each on 16 vCPUs (AMD EPYC).", "RPA+ single point on r²SCAN's orbitals, in the DFT code, 2 runs (65 atoms): 2,466 to 2,572 s each on 32 vCPUs (AMD EPYC).", "RPA+ single point on HSE06's orbitals, in the DFT code, 2 runs (65 atoms): 2,981 to 3,257 s each on 32 vCPUs (AMD EPYC)."]}